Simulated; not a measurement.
{"series": "Wet etching by two HF, with 3 further water molecules: SiF₃ bound to SiH₃ through a bridge", "what_changes": "the bridge", "about": "These values are gathered from the members' own records, and the series may have further members that aren't given here. A pair of members is compared in the methods that have both. The methods disagree on it if two put it in opposite orders, each by more than any stated margin, and it's otherwise too close to tell if one is within that margin. Signs are counted likewise. A percentage is null where the mean size is within the margin. Agreement between methods doesn't show that they're right.", "quantities": [{"quantity": "the free-energy barrier at 25 °C, in kJ/mol, as the largest rise from the separate reactants, their complex or an intermediate", "methods_and_checks": ["Each cluster is a free molecule, whose name gives the bond that breaks after a dash, or as atoms 1 and 2 of its SMILES, and one step's rate isn't a film's etch rate. The functionals' values are def2-TZVPD single points by PySCF 2.15.1, in SMD water unless another continuum is named, on B3LYP-D4's structures, which a learned potential proposed, and with B3LYP-D4's vibrations. Any CCSD(T) is Psi4 1.11's DLPNO, with MP2's correction to the basis limit and ωB97M-V's solvation. The separate reactants are the cluster alone, and the etchant with its waters, each at 1 mol/L but for water, which is pure. Every method's barrier is along the path whose top is the lowest found by ωB97M-V, though it may start from a minimum beside that path, and every method's highest free energy is on that same path, which needn't be the lowest by the other methods. These calculations missed their check against measurements. ωB97M-V's barriers are 13 kJ/mol (17%) off on average for molecules in water, and order 49 of 53 clearly different pairs rightly, but its differences are about as far off as the measured ones are large. Against films' etch rates it's 27 kJ/mol (30%) off for Si, Ge and their compounds, and 44 (54%) too low for metals' oxides. It orders only 24 of 35 clear pairs of films rightly, and wrongly makes nitride faster than silica in dilute HF, and Ge slower than Si in H₂O₂.", "The etchant's parts start together, and the cost of bringing them together from a dilute bath is left out."], "members": [{"member": "SiF₃–OSiH₃", "note": "Associative. Its zero leaves out the coming together of HF and HF from a dilute bath, whose free energy is +4 kJ/mol by ωB97M-V at 1 mol/L, from three waters round each.", "ωB97M-V": 28.5, "PBE0-D3(BJ)": 39.5, "r²SCAN-D4": 22.1, "LC-ωPBE-D3(BJ)": 31.7, "CCSD(T)": 42.3, "ωB97M-V in C-PCM": 51.3}, {"member": "SiF₃–NHSiH₃", "note": "Associative. Its zero leaves out the coming together of HF and HF from a dilute bath, whose free energy is +4 kJ/mol by ωB97M-V at 1 mol/L, from three waters round each. Its record lists a doubt.", "ωB97M-V": 41.6, "PBE0-D3(BJ)": 39.5, "r²SCAN-D4": 42.3, "LC-ωPBE-D3(BJ)": 43.2, "CCSD(T)": 38.9, "ωB97M-V in C-PCM": 46.6}, {"member": "SiF₃–N(SiH₃)₂", "note": "Associative. Its zero leaves out the coming together of HF and HF from a dilute bath, whose free energy is +4 kJ/mol by ωB97M-V at 1 mol/L, from three waters round each.", "ωB97M-V": 39.4, "PBE0-D3(BJ)": 44.0, "r²SCAN-D4": 32.8, "LC-ωPBE-D3(BJ)": 42.6, "ωB97M-V in C-PCM": 51.4}, {"member": "SiF₃–CH₂SiH₃", "note": "Associative. Its zero leaves out the coming together of HF and HF from a dilute bath, whose free energy is +4 kJ/mol by ωB97M-V at 1 mol/L, from three waters round each.", "ωB97M-V": 139.9, "PBE0-D3(BJ)": 140.7, "r²SCAN-D4": 123.5, "LC-ωPBE-D3(BJ)": 142.7, "CCSD(T)": 153.0, "ωB97M-V in C-PCM": 155.1}], "agreement": {"margin": 4.0, "all methods": {"on_each_member's_sign": {"agree": 4, "disagree": 0}, "on_each_pair's_order": {"agree": 3, "disagree": 2, "too_close_to_tell": 1}}, "PBE0-D3(BJ) against ωB97M-V": {"on_each_member's_sign": {"agree": 4, "disagree": 0}, "on_each_pair's_order": {"agree": 4, "disagree": 0, "too_close_to_tell": 2}, "mean_difference": 3.57, "mean_absolute_difference_as_percent_of_the_mean_size": 7.4, "mean_absolute_difference_in_changes_between_members_as_percent_of_their_mean_size": 12.8}, "r²SCAN-D4 against ωB97M-V": {"on_each_member's_sign": {"agree": 4, "disagree": 0}, "on_each_pair's_order": {"agree": 5, "disagree": 0, "too_close_to_tell": 1}, "mean_difference": -7.18, "mean_absolute_difference_as_percent_of_the_mean_size": 12.1, "mean_absolute_difference_in_changes_between_members_as_percent_of_their_mean_size": 15.3}, "LC-ωPBE-D3(BJ) against ωB97M-V": {"on_each_member's_sign": {"agree": 4, "disagree": 0}, "on_each_pair's_order": {"agree": 5, "disagree": 0, "too_close_to_tell": 1}, "mean_difference": 2.7, "mean_absolute_difference_as_percent_of_the_mean_size": 4.3, "mean_absolute_difference_in_changes_between_members_as_percent_of_their_mean_size": 1.5}, "ωB97M-V in C-PCM against ωB97M-V": {"on_each_member's_sign": {"agree": 4, "disagree": 0}, "on_each_pair's_order": {"agree": 3, "disagree": 1, "too_close_to_tell": 2}, "mean_difference": 13.7, "mean_absolute_difference_as_percent_of_the_mean_size": 22.1, "mean_absolute_difference_in_changes_between_members_as_percent_of_their_mean_size": 16.8}, "CCSD(T) against ωB97M-V": {"on_each_member's_sign": {"agree": 3, "disagree": 0}, "on_each_pair's_order": {"agree": 2, "disagree": 0, "too_close_to_tell": 1}, "mean_difference": 8.07, "mean_absolute_difference_as_percent_of_the_mean_size": 14.1, "mean_absolute_difference_in_changes_between_members_as_percent_of_their_mean_size": 14.8}}}, {"quantity": "the path's highest free energy above the separate reactants at 25 °C, in kJ/mol", "methods_and_checks": ["Each cluster is a free molecule, whose name gives the bond that breaks after a dash, or as atoms 1 and 2 of its SMILES, and one step's rate isn't a film's etch rate. The functionals' values are def2-TZVPD single points by PySCF 2.15.1, in SMD water unless another continuum is named, on B3LYP-D4's structures, which a learned potential proposed, and with B3LYP-D4's vibrations. Any CCSD(T) is Psi4 1.11's DLPNO, with MP2's correction to the basis limit and ωB97M-V's solvation. The separate reactants are the cluster alone, and the etchant with its waters, each at 1 mol/L but for water, which is pure. Every method's barrier is along the path whose top is the lowest found by ωB97M-V, though it may start from a minimum beside that path, and every method's highest free energy is on that same path, which needn't be the lowest by the other methods. These calculations missed their check against measurements. ωB97M-V's barriers are 13 kJ/mol (17%) off on average for molecules in water, and order 49 of 53 clearly different pairs rightly, but its differences are about as far off as the measured ones are large. Against films' etch rates it's 27 kJ/mol (30%) off for Si, Ge and their compounds, and 44 (54%) too low for metals' oxides. It orders only 24 of 35 clear pairs of films rightly, and wrongly makes nitride faster than silica in dilute HF, and Ge slower than Si in H₂O₂.", "The etchant's parts start together, and the cost of bringing them together from a dilute bath is left out."], "members": [{"member": "SiF₃–OSiH₃", "ωB97M-V": 28.5, "PBE0-D3(BJ)": 39.5, "r²SCAN-D4": 22.1, "LC-ωPBE-D3(BJ)": 31.7, "CCSD(T)": 42.3, "ωB97M-V in C-PCM": 51.3}, {"member": "SiF₃–NHSiH₃", "ωB97M-V": 30.3, "PBE0-D3(BJ)": 32.3, "r²SCAN-D4": 22.8, "LC-ωPBE-D3(BJ)": 32.2, "CCSD(T)": 38.9, "ωB97M-V in C-PCM": 43.5}, {"member": "SiF₃–N(SiH₃)₂", "ωB97M-V": 39.4, "PBE0-D3(BJ)": 44.0, "r²SCAN-D4": 32.8, "LC-ωPBE-D3(BJ)": 42.6, "ωB97M-V in C-PCM": 51.4}, {"member": "SiF₃–CH₂SiH₃", "ωB97M-V": 139.9, "PBE0-D3(BJ)": 140.7, "r²SCAN-D4": 123.5, "LC-ωPBE-D3(BJ)": 142.7, "CCSD(T)": 153.0, "ωB97M-V in C-PCM": 155.1}], "agreement": {"margin": 4.0, "all methods": {"on_each_member's_sign": {"agree": 4, "disagree": 0}, "on_each_pair's_order": {"agree": 4, "disagree": 0, "too_close_to_tell": 2}}, "PBE0-D3(BJ) against ωB97M-V": {"on_each_member's_sign": {"agree": 4, "disagree": 0}, "on_each_pair's_order": {"agree": 5, "disagree": 0, "too_close_to_tell": 1}, "mean_difference": 4.6, "mean_absolute_difference_as_percent_of_the_mean_size": 7.7, "mean_absolute_difference_in_changes_between_members_as_percent_of_their_mean_size": 9.7}, "r²SCAN-D4 against ωB97M-V": {"on_each_member's_sign": {"agree": 4, "disagree": 0}, "on_each_pair's_order": {"agree": 5, "disagree": 0, "too_close_to_tell": 1}, "mean_difference": -9.23, "mean_absolute_difference_as_percent_of_the_mean_size": 15.5, "mean_absolute_difference_in_changes_between_members_as_percent_of_their_mean_size": 9.0}, "LC-ωPBE-D3(BJ) against ωB97M-V": {"on_each_member's_sign": {"agree": 4, "disagree": 0}, "on_each_pair's_order": {"agree": 5, "disagree": 0, "too_close_to_tell": 1}, "mean_difference": 2.77, "mean_absolute_difference_as_percent_of_the_mean_size": 4.7, "mean_absolute_difference_in_changes_between_members_as_percent_of_their_mean_size": 1.3}, "ωB97M-V in C-PCM against ωB97M-V": {"on_each_member's_sign": {"agree": 4, "disagree": 0}, "on_each_pair's_order": {"agree": 4, "disagree": 0, "too_close_to_tell": 2}, "mean_difference": 15.8, "mean_absolute_difference_as_percent_of_the_mean_size": 26.5, "mean_absolute_difference_in_changes_between_members_as_percent_of_their_mean_size": 10.0}, "CCSD(T) against ωB97M-V": {"on_each_member's_sign": {"agree": 3, "disagree": 0}, "on_each_pair's_order": {"agree": 2, "disagree": 0, "too_close_to_tell": 1}, "mean_difference": 11.8, "mean_absolute_difference_as_percent_of_the_mean_size": 17.9, "mean_absolute_difference_in_changes_between_members_as_percent_of_their_mean_size": 4.7}}}]}